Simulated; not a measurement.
{"formula": "CdB3O3(OH)5·H2O", "space_group": "P-1", "property": "effective masses", "method": {"name": "r²SCAN+rVV10 without spin–orbit coupling or phonons, as the bare bands' conductivity masses, averaged over each edge's carriers at 300 K", "program": "The DFT code and BoltzTraP2 26.3.1", "known_error": "We have no test on bands as narrow as its holes', whose masses depend strongly on the functional, and whose real carriers often hop as small polarons, while in our tests the electrons' masses of 12 semiconductors were 8% off HSE06's."}, "notes": ["A carrier's mass is the harmonic mean over directions.", "The distance to the next band is the least at one k-point, among the states within 0.1 eV of the edge.", "Coordinates of k are in the reciprocal axes of the conventional cell.", "The remaining notes are on the crystal's structure and ground state.", "The gap in r²SCAN+rVV10 is typically 20 to 30% too narrow, by our tests."], "structure": {"cell": {"a": 6.404, "b": 6.517, "c": 8.103, "alpha": 86.79, "beta": 89.78, "gamma": 77.15}, "sites": [["Cd", "2i", 0.2448, 0.4865, 0.1266], ["H", "2i", 0.0582, 0.3377, 0.3981], ["H", "2i", 0.061, 0.8578, 0.2846], ["H", "2i", 0.1521, 0.0385, 0.0864], ["H", "2i", 0.2228, 0.4614, 0.4717], ["H", "2i", 0.2629, 0.7663, 0.561], ["H", "2i", 0.3311, 0.0826, 0.3979], ["H", "2i", 0.368, 0.8254, 0.8435], ["B", "2i", 0.1712, 0.211, 0.8694], ["B", "2i", 0.305, 0.5446, 0.7629], ["B", "2i", 0.4915, 0.1799, 0.696], ["O", "2i", 0.0434, 0.8264, 0.1709], ["O", "2i", 0.1565, 0.4406, 0.8525], ["O", "2i", 0.1938, 0.6635, 0.6178], ["O", "2i", 0.21, 0.3524, 0.3952], ["O", "2i", 0.2164, 0.1527, 0.0429], ["O", "2i", 0.3314, 0.0932, 0.7589], ["O", "2i", 0.3411, 0.9311, 0.3925], ["O", "2i", 0.3899, 0.6755, 0.8778], ["O", "2i", 0.495, 0.3867, 0.7122]], "relaxed_in": "r²SCAN+rVV10", "starting_structure": "a guess, made by putting other elements into another crystal's structure, and relaxing or resizing it with learned potentials"}, "values": {"electron_mass_mₑ": 0.57, "electron_masses_by_direction_mₑ": {"at 3° from c": 0.54, "at 19° from [1−10]": 0.56, "at 18° from [110]": 0.61}, "electron_density_of_states_mass_mₑ": 0.56, "effective_density_of_conduction_states_at_300_K_per_cm3": 1e+19, "conduction_bottom_at": "Γ", "distance_to_the_next_conduction_band_eV": 1.84, "hole_mass_mₑ": 17, "hole_masses_by_direction_mₑ": {"at 3° from b": 10, "at 11° from [10−1]": 19, "at 27° from [101]": 44}, "hole_density_of_states_mass_mₑ": 19, "effective_density_of_valence_states_at_300_K_per_cm3": 2.1e+21, "valence_top_at": "near k = (−0.09, 0.33, 0.07)", "distance_to_the_next_valence_band_eV": 0.0}, "ground_state": {"method": "r²SCAN+rVV10", "program": "dft", "energy_above_hull_meV_per_atom": 1, "magnetic_order": "none"}, "run_times": {"this_property": ["r²SCAN+rVV10 single point with band energies, 6 runs (40 atoms, 32 k-points): from 11 s (bands at 1 k-point) to 56 s (bands at 267 k-points) on 16 vCPUs, summing to 3.1 min.", "BoltzTraP2, band interpolation and Boltzmann transport (40 atoms, 6 bands, 609 irreducible k-points): 5 s on 4 vCPUs (AMD EPYC).", "Together these used 50 vCPU-minutes."]}}